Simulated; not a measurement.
{"formula": "Ba5RhSb2", "space_group": "Pbam", "property": "Bader charges", "method": {"name": "r²SCAN+rVV10, with Bader's analysis of the density", "program": "our DFT code", "known_error": "In our tests on over 100 crystals, our DFT code's and VASP's mean charges of an element differed by 0.01 e in the median, and by about 0.3 e at most, in perchlorates, where our DFT code's match a calculation with all the electrons."}, "notes": ["Sites are numbered by element in the order of the structure's list, and are given only where an element's atoms differ by 0.05 e or more.", "A Bader charge is not an oxidation state: in a salt it's usually smaller, and in an alloy it also counts how the atoms share the space.", "Our own script averages the atoms' charges, and gives any maximum of the density on a bond between two like atoms of a non-metal or metalloid to those atoms.", "Electrons between the atoms, as in an electride, count as an atom's unless the density has a maximum there.", "The values leave out spin–orbit coupling."], "values": {"mean_charges_e": {"Ba": 1.12, "Rh": -1.88, "Sb": -1.86}, "charges_of_unlike_sites_e": {"Ba1": 1.13, "Ba2": 1.15, "Ba3": 1.08}, "mean_basin_volumes_Å3": {"Ba": 31.5, "Rh": 42.7, "Sb": 53.5}}, "structure": {"cell": {"a": 8.861, "b": 13.639, "c": 5.084}, "sites": [["Ba", "2a", 0, 0, 0], ["Ba", "4g", 0.1373, 0.303, 0], ["Ba", "4h", 0.1864, 0.5739, 0.5], ["Rh", "2c", 0, 0.5, 0], ["Sb", "4h", 0.0738, 0.8301, 0.5]], "relaxed_in": "r²SCAN+rVV10", "starting_structure": "a guess, made by putting other elements into another crystal's structure, and relaxing or resizing it with learned potentials"}, "ground_state": {"method": "r²SCAN+rVV10", "program": "our DFT code", "energy_above_hull_meV_per_atom": 0, "magnetic_order": "none"}, "run_times": {"this_property": ["Our DFT code, r²SCAN+rVV10 single point with Bader charges (16 atoms, 144 k-points): 36 s on 16 vCPUs (AMD EPYC)."]}}